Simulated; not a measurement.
{"material": "P4₂/nmc HfO₂(001) on Pa-3 RuS₂(100)", "family": "junctions of semiconductors and insulators", "design": {"substrate": "RuS2", "film": "HfO2 P4_2/nmc", "fit": 1}, "method": "One abrupt interface between two stoichiometric slabs in vacuum, at 0 K, with the film strained to the substrate. Indices are on the axes of each space group's standard setting. Each crystal was relaxed beforehand in r²SCAN+rVV10 in VASP. The learned potential PET-MAD ranked its faces and endings, and with D3 chose the arrangement, and but for magnetic metals and some other magnets set the film's thinning and inner displacements and each slab's far face, which DFT holds as they are. r²SCAN+rVV10 in our DFT code (PAW, 480 eV, dipole correction) relaxed up to 6 Å on each side of the interface, and the same atoms of each slab alone, for up to three pairs of endings. The values are those of the pair with the highest work of separation less the cost of its two cuts, which is the potential's less what the bare slabs gain in DFT. Band edges are those of the unstrained bulk crystals in HSE06, plus any spin–orbit shift from r²SCAN in VASP, lined up by the atoms' potentials in each slab's middle, and followed to the interface along any field there.", "check_against_measurements": {"summary": "The valence offsets were compared with published measurements on 103 pairs, whatever face was measured, and the conduction offsets on 40, many of them derived from measured gaps. They were 0.91 and 0.93 eV off (root mean square). Half of the valence offsets were within 0.38 eV, but 19 missed by over 1 eV, and the worst by 3.9 eV. Sorted afterwards, those with a face that is said to be made neutral by a partly filled plane, or with a warning of a field, did no better than predicting no change, and those with a gap of over 6 eV were about 1.2 eV off. The work and the dipole are unchecked. About a fifth of the library was added after this comparison: most of its magnets, ordered alloys and semimetals, every crystal of over 24 atoms, and those with Pr, Nd or a noble gas.", "properties": {"valence offset": {"bar": "missed, with a mean error in a change of 0.92 eV, against a bar of 0.35 and 1.76 for predicting no change", "least_change_taken_as_resolved": "0.95 eV"}, "conduction offset": {"bar": "missed, with a mean error in a change of 0.70 eV, against a bar of 0.35 and 1.42 for predicting no change", "least_change_taken_as_resolved": "0.95 eV"}}}, "warnings": ["Nothing tests how far the two crystals would react in time, or whether this interface could be grown. Other faces, endings or oxygen contents can give very different values."], "substrate": {"formula": "RuS2", "space_group": "Pa-3", "lattice_lengths_A": [5.618, 5.618, 5.618], "face": "(100)", "cells_in_the_ending": 1, "outer_planes_before_relaxing": "S₂, Ru₂ at 0.6 Å, S₂ at 1.3 Å, S₂ at 2.8 Å", "on_the_relaxed_bare_face": "each element's outermost atom lies at a depth of 0.0 Å for S and 0.7 Å for Ru", "hse06_gap_eV": 1.75, "r2scan_rvv10_gap_without_spin_orbit_coupling_eV": 0.89, "spin_orbit_coupling_included": true, "bare_ionisation_energy_eV": 6.11, "bare_electron_affinity_eV": 4.36}, "film": {"formula": "HfO2", "space_group": "P4_2/nmc", "lattice_lengths_A": [3.564, 3.564, 5.152], "face": "(001)", "cells_in_the_ending": 1, "outer_planes_before_relaxing": "O, Hf at 1.0 Å, O at 2.1 Å, O at 2.6 Å", "on_the_relaxed_bare_face": "each element's outermost atom lies at a depth of 0.0 Å for O and 0.9 Å for Hf", "note": "The lattice lengths are the unstrained crystal's, and the bare levels the strained film's.", "hse06_gap_eV": 6.3, "r2scan_rvv10_gap_without_spin_orbit_coupling_eV": 5.16, "spin_orbit_coupling_included": true, "bare_ionisation_energy_eV": 9.07, "bare_electron_affinity_eV": 2.76}, "fit": "5 cells of HfO₂(001) on 2 of RuS₂(100), with [2-10] along [011], in 63.1 Å² and 201 atoms; the film is strained by −0.3% and −0.3% in the plane and +0.3% along its normal", "values": {"valence_offset_eV": -2.41, "conduction_offset_eV": 2.14, "work_of_separation_J_per_m2": 0.81, "shortest_distance_across_A": 2.22, "interface_dipole_eV": 0.54, "alignment": "straddling (type I), with the lower conduction edge in RuS₂ and the higher valence edge in RuS₂"}, "standard_errors": {}, "definitions": {"valence_offset_eV": "The film's valence edge less the substrate's.", "conduction_offset_eV": "The film's conduction edge less the substrate's.", "work_of_separation_J_per_m2": "The energy to part the interface into two relaxed slabs, with the film still strained.", "shortest_distance_across_A": "The shortest distance between an atom of the substrate and one of the film.", "interface_dipole_eV": "How far joining raises the film's levels against the substrate's, from where a common vacuum level puts them."}, "search": ["the learned potential PET-MAD, with D3's dispersion, relaxed 32 placings, and has a work of separation of 0.67 J/m² for this one", "RuS₂ ends, before relaxing and in one cell of its face, in S₂, Ru₂ at 0.6 Å, S₂ at 1.3 Å, S₂ at 2.8 Å", "HfO₂ ends, before relaxing and in one cell of its face, in O, Hf at 1.0 Å, O at 2.1 Å, O at 2.6 Å"], "other_endings": [], "bonding": "shortest distance across 2.22 Å (O–Ru, the film's atom first); contacts within 1.17 times their covalent radii and 0.7 Å of both atoms' shortest: O–Ru 6.3 per nm² at 2.22–2.44 Å, Hf–S 4.8 per nm² at 2.59–2.79 Å", "structure": {"cell_A": [[5.618, 5.618, 0.0], [-5.618, 5.618, 0.0], [0.0, 0.0, 53.76]], "symbols": "S S Ru Ru S S S S Ru Ru S S S S Ru Ru S S S S Ru Ru S S S S Ru Ru S S S S Ru Ru S S S S Ru Ru S S S S Ru Ru S S S S Ru Ru S S S S Ru Ru S S S S Ru Ru S S S S Ru Ru S S S S Ru Ru S S S S Ru Ru S S S S Ru Ru S S S S Ru Ru S S O Hf O O Hf O O Hf O O Hf O O Hf O O Hf O O Hf O O Hf O O Hf O O Hf O O Hf O O Hf O O Hf O O Hf O O Hf O O Hf O O Hf O O Hf O O Hf O O Hf O O Hf O O Hf O O Hf O O Hf O O Hf O O Hf O O Hf O O Hf O O Hf O O Hf O O Hf O O Hf O O Hf O O Hf O O Hf O", "substrate_atoms": 96, "positions_from_the_learned_potential_A": [[-2.18, 8.99, 6.9], [-0.63, 6.18, 6.9], [-0.03, 2.7, 7.6], [-2.77, 5.5, 7.6], [-3.44, 7.72, 8.1], [0.63, 4.91, 8.1], [3.43, 4.97, 9.67], [-0.62, 7.77, 9.67], [5.61, 5.61, 10.31], [-2.79, 8.42, 10.31], [-3.45, 6.25, 10.95], [0.64, 3.44, 10.95], [3.44, 3.44, 12.49], [-0.63, 6.25, 12.49], [0.0, 2.81, 13.12], [-2.81, 5.62, 13.12], [2.18, 2.18, 13.75], [0.63, 4.99, 13.75], [3.44, 4.99, 15.3], [-0.63, 7.8, 15.3], [0.0, 0.0, 15.93], [2.81, 2.81, 15.93], [-3.44, 6.25, 16.56], [0.63, 3.44, 16.56], [3.44, 3.44, 18.11], [-0.63, 6.25, 18.11], [0.0, 2.81, 18.74], [-2.81, 5.62, 18.74], [2.18, 2.18, 19.37], [0.63, 4.99, 19.37], [3.44, 4.99, 20.92], [-0.63, 7.8, 20.92], [0.0, 0.0, 21.55], [2.81, 2.81, 21.55], [-3.44, 6.25, 22.18], [0.63, 3.44, 22.18], [3.44, 3.44, 23.73], [-0.64, 6.25, 23.73], [0.01, 2.81, 24.35], [-2.82, 5.61, 24.35], [-3.43, 7.79, 25.01], [0.62, 4.99, 25.0], [3.45, 4.94, 26.58], [-0.61, 7.76, 26.57], [-5.56, 5.6, 27.1], [-2.77, 8.36, 27.11], [-3.43, 6.22, 27.71], [0.61, 3.37, 27.7], [-2.18, 3.38, 6.9], [4.99, 6.18, 6.9], [-0.03, 8.31, 7.6], [2.85, 5.5, 7.6], [2.18, 7.72, 8.1], [0.63, 10.53, 8.1], [-2.18, 4.97, 9.67], [-0.62, 2.16, 9.67], [-0.01, 5.61, 10.31], [-2.79, 2.8, 10.31], [2.17, 6.25, 10.95], [0.64, 9.06, 10.95], [-2.18, 3.44, 12.49], [-0.63, 0.63, 12.49], [0.0, 8.43, 13.12], [2.81, 5.62, 13.12], [2.18, 7.8, 13.75], [-4.99, 4.99, 13.75], [-2.18, 4.99, 15.3], [-0.63, 2.18, 15.3], [0.0, 5.62, 15.93], [2.81, 8.43, 15.93], [2.18, 6.25, 16.56], [0.63, 9.06, 16.56], [-2.18, 3.44, 18.11], [-0.63, 0.63, 18.11], [0.0, 8.43, 18.74], [2.81, 5.62, 18.74], [2.18, 7.8, 19.37], [-4.99, 4.99, 19.37], [-2.18, 4.99, 20.92], [-0.63, 2.18, 20.92], [0.0, 5.62, 21.55], [2.81, 8.43, 21.55], [2.18, 6.25, 22.18], [0.63, 9.06, 22.18], [-2.17, 3.44, 23.71], [4.98, 6.25, 23.72], [0.0, 8.42, 24.36], [2.8, 5.62, 24.37], [2.19, 7.81, 24.98], [0.62, 10.6, 24.98], [-2.2, 4.92, 26.54], [-0.64, 2.13, 26.51], [-0.04, 5.53, 27.08], [2.78, 8.32, 27.11], [2.08, 6.22, 27.67], [0.72, 9.07, 27.75], [-0.76, 3.4, 46.86], [0.92, 2.84, 45.92], [1.49, 4.52, 44.98], [-0.76, 3.4, 44.25], [-0.22, 5.09, 43.27], [1.47, 4.54, 42.27], [-0.78, 3.42, 41.68], [0.9, 2.85, 40.66], [1.46, 4.54, 39.62], [-0.78, 3.41, 39.12], [-0.22, 5.1, 38.08], [1.46, 4.54, 37.03], [-0.78, 3.41, 36.53], [0.9, 2.85, 35.49], [1.37, 4.57, 34.5], [-0.83, 3.38, 33.96], [-0.22, 5.05, 32.99], [1.56, 4.98, 32.08], [-0.61, 3.45, 31.36], [0.74, 2.52, 30.18], [1.51, 4.33, 29.71], [-3.01, 7.89, 46.86], [-1.33, 7.33, 45.92], [-0.76, 9.01, 44.98], [-3.01, 7.89, 44.25], [3.15, 3.97, 43.27], [-0.78, 9.03, 42.27], [-3.03, 7.91, 41.68], [-1.34, 7.34, 40.66], [-0.78, 9.03, 39.62], [-3.03, 7.91, 39.12], [3.15, 3.97, 38.08], [-0.78, 9.03, 37.03], [-3.03, 7.91, 36.53], [-1.34, 7.34, 35.49], [-0.88, 9.08, 34.45], [-3.09, 7.97, 33.87], [3.17, 4.04, 32.9], [-0.85, 8.93, 31.83], [-3.18, 7.77, 31.2], [-1.4, 7.22, 30.34], [-1.57, 8.86, 29.21], [3.73, 5.64, 46.86], [-0.2, 10.7, 45.92], [0.36, 1.15, 44.98], [3.73, 5.65, 44.25], [-1.35, 1.72, 43.27], [0.34, 1.17, 42.27], [3.71, 5.67, 41.68], [-0.22, 10.72, 40.66], [0.34, 1.17, 39.62], [3.71, 5.66, 39.12], [-1.34, 1.73, 38.08], [0.34, 1.17, 37.03], [3.71, 5.66, 36.53], [-0.22, 10.72, 35.49], [0.36, 1.16, 34.43], [3.68, 5.71, 33.93], [-1.3, 1.71, 32.9], [0.31, 1.12, 31.85], [3.8, 5.55, 31.22], [-0.38, 10.29, 30.1], [-0.05, 0.8, 29.18], [-4.13, 4.52, 46.86], [-2.45, 3.96, 45.92], [-1.88, 5.64, 44.98], [-4.13, 4.52, 44.25], [-3.6, 6.21, 43.27], [-1.9, 5.66, 42.27], [-4.15, 4.54, 41.68], [-2.47, 3.97, 40.66], [-1.91, 5.66, 39.62], [-4.15, 4.54, 39.12], [-3.59, 6.22, 38.08], [-1.91, 5.66, 37.03], [-4.15, 4.54, 36.53], [-2.47, 3.97, 35.49], [-1.97, 5.67, 34.45], [-4.21, 4.54, 33.76], [-3.62, 6.29, 32.88], [-1.88, 5.68, 31.87], [-4.19, 4.42, 30.97], [-2.3, 4.03, 30.34], [-1.28, 5.49, 29.31], [0.36, 6.77, 46.86], [2.04, 6.21, 45.92], [2.61, 7.89, 44.98], [0.36, 6.77, 44.25], [0.9, 8.46, 43.27], [2.59, 7.91, 42.27], [0.34, 6.79, 41.68], [2.03, 6.22, 40.66], [2.59, 7.91, 39.62], [0.34, 6.78, 39.12], [0.9, 8.47, 38.08], [2.59, 7.91, 37.03], [0.34, 6.78, 36.53], [2.03, 6.22, 35.49], [2.49, 7.93, 34.44], [0.23, 6.84, 33.83], [0.96, 8.44, 32.79], [2.71, 7.94, 31.84], [0.48, 7.1, 30.96], [2.1, 6.12, 30.31], [3.13, 8.05, 29.25]], "relaxed_positions_A": [[-2.18, 8.99, 6.9], [-0.63, 6.18, 6.9], [-0.03, 2.7, 7.6], [-2.77, 5.5, 7.6], [-3.44, 7.72, 8.1], [0.63, 4.91, 8.1], [3.43, 4.97, 9.67], [-0.62, 7.77, 9.67], [5.61, 5.61, 10.31], [-2.79, 8.42, 10.31], [-3.45, 6.25, 10.95], [0.64, 3.44, 10.95], [3.44, 3.44, 12.49], [-0.63, 6.25, 12.49], [0.0, 2.81, 13.12], [-2.81, 5.62, 13.12], [2.18, 2.18, 13.75], [0.63, 4.99, 13.75], [3.44, 4.99, 15.3], [-0.63, 7.8, 15.3], [0.0, 0.0, 15.93], [2.81, 2.81, 15.93], [-3.44, 6.25, 16.56], [0.63, 3.44, 16.56], [3.44, 3.44, 18.11], [-0.63, 6.25, 18.11], [0.0, 2.81, 18.74], [-2.81, 5.62, 18.74], [2.18, 2.18, 19.37], [0.63, 4.99, 19.37], [3.44, 4.99, 20.92], [-0.63, 7.8, 20.92], [0.0, 0.0, 21.55], [2.81, 2.81, 21.55], [-3.44, 6.25, 22.18], [0.63, 3.44, 22.18], [3.44, 3.44, 23.74], [-0.64, 6.24, 23.73], [-0.0, 2.8, 24.35], [-2.81, 5.61, 24.35], [-3.43, 7.79, 25.02], [0.62, 4.99, 25.01], [3.47, 4.94, 26.56], [-0.62, 7.74, 26.55], [-5.56, 5.6, 27.12], [-2.75, 8.36, 27.13], [-3.41, 6.23, 27.73], [0.6, 3.36, 27.69], [-2.18, 3.38, 6.9], [4.99, 6.18, 6.9], [-0.03, 8.31, 7.6], [2.85, 5.5, 7.6], [2.18, 7.72, 8.1], [0.63, 10.53, 8.1], [-2.18, 4.97, 9.67], [-0.62, 2.16, 9.67], [-0.01, 5.61, 10.31], [-2.79, 2.8, 10.31], [2.17, 6.25, 10.95], [0.64, 9.06, 10.95], [-2.18, 3.44, 12.49], [-0.63, 0.63, 12.49], [0.0, 8.43, 13.12], [2.81, 5.62, 13.12], [2.18, 7.8, 13.75], [-4.99, 4.99, 13.75], [-2.18, 4.99, 15.3], [-0.63, 2.18, 15.3], [0.0, 5.62, 15.93], [2.81, 8.43, 15.93], [2.18, 6.25, 16.56], [0.63, 9.06, 16.56], [-2.18, 3.44, 18.11], [-0.63, 0.63, 18.11], [0.0, 8.43, 18.74], [2.81, 5.62, 18.74], [2.18, 7.8, 19.37], [-4.99, 4.99, 19.37], [-2.18, 4.99, 20.92], [-0.63, 2.18, 20.92], [0.0, 5.62, 21.55], [2.81, 8.43, 21.55], [2.18, 6.25, 22.18], [0.63, 9.06, 22.18], [-2.17, 3.44, 23.71], [4.98, 6.24, 23.72], [0.0, 8.42, 24.36], [2.81, 5.61, 24.36], [2.19, 7.81, 24.98], [0.62, 10.59, 24.99], [-2.21, 4.91, 26.53], [-0.63, 2.12, 26.5], [-0.06, 5.52, 27.11], [2.79, 8.31, 27.11], [2.08, 6.2, 27.65], [0.73, 9.07, 27.76], [-0.78, 3.37, 46.81], [0.9, 2.81, 45.86], [1.47, 4.49, 44.92], [-0.78, 3.37, 44.19], [-0.24, 5.06, 43.22], [1.45, 4.51, 42.22], [-0.8, 3.39, 41.62], [0.88, 2.82, 40.6], [1.45, 4.51, 39.56], [-0.8, 3.38, 39.06], [-0.24, 5.07, 38.02], [1.45, 4.51, 36.98], [-0.8, 3.38, 36.48], [0.88, 2.82, 35.44], [1.34, 4.54, 34.47], [-0.84, 3.35, 33.92], [-0.23, 5.02, 32.93], [1.56, 5.0, 32.08], [-0.63, 3.46, 31.32], [0.74, 2.54, 30.14], [1.55, 4.33, 29.73], [-3.03, 7.86, 46.81], [-1.34, 7.3, 45.86], [-0.78, 8.99, 44.92], [-3.03, 7.87, 44.19], [3.13, 3.94, 43.22], [-0.8, 9.01, 42.22], [-3.05, 7.89, 41.62], [-1.36, 7.32, 40.6], [-0.8, 9.0, 39.56], [-3.05, 7.88, 39.06], [3.13, 3.95, 38.02], [-0.8, 9.0, 36.98], [-3.05, 7.88, 36.48], [-1.36, 7.32, 35.44], [-0.88, 9.05, 34.41], [-3.11, 7.95, 33.82], [3.17, 4.02, 32.82], [-0.85, 8.92, 31.78], [-3.17, 7.75, 31.16], [-1.4, 7.2, 30.26], [-1.61, 8.84, 29.16], [3.71, 5.62, 46.81], [-0.22, 10.67, 45.86], [0.35, 1.12, 44.92], [3.71, 5.62, 44.19], [-1.37, 1.69, 43.22], [0.33, 1.14, 42.22], [3.7, 5.64, 41.62], [-0.24, 10.69, 40.6], [0.32, 1.14, 39.56], [3.69, 5.63, 39.06], [-1.36, 1.7, 38.02], [0.32, 1.14, 36.98], [3.69, 5.63, 36.48], [-0.24, 10.69, 35.44], [0.35, 1.13, 34.4], [3.68, 5.67, 33.9], [-1.32, 1.68, 32.85], [0.31, 1.15, 31.83], [3.81, 5.53, 31.19], [-0.36, 10.26, 30.03], [-0.07, 0.79, 29.19], [-4.15, 4.49, 46.81], [-2.47, 3.93, 45.86], [-1.9, 5.62, 44.92], [-4.15, 4.49, 44.19], [-3.61, 6.19, 43.22], [-1.92, 5.64, 42.22], [-4.17, 4.51, 41.62], [-2.49, 3.95, 40.6], [-1.92, 5.63, 39.56], [-4.17, 4.51, 39.06], [-3.61, 6.19, 38.02], [-1.92, 5.63, 36.98], [-4.17, 4.51, 36.48], [-2.49, 3.95, 35.44], [-1.98, 5.64, 34.41], [-4.22, 4.52, 33.73], [-3.63, 6.26, 32.81], [-1.88, 5.67, 31.83], [-4.18, 4.45, 30.96], [-2.3, 4.04, 30.27], [-1.22, 5.47, 29.26], [0.34, 6.74, 46.81], [2.03, 6.18, 45.86], [2.59, 7.86, 44.92], [0.34, 6.74, 44.19], [0.88, 8.43, 43.22], [2.57, 7.88, 42.22], [0.32, 6.76, 41.62], [2.01, 6.19, 40.6], [2.57, 7.88, 39.56], [0.32, 6.76, 39.06], [0.88, 8.44, 38.02], [2.57, 7.88, 36.98], [0.32, 6.76, 36.48], [2.01, 6.19, 35.44], [2.48, 7.9, 34.41], [0.21, 6.82, 33.79], [0.94, 8.41, 32.73], [2.69, 7.92, 31.82], [0.48, 7.09, 30.9], [2.13, 6.14, 30.27], [3.17, 8.02, 29.28]], "largest_force_eV_per_A": 0.069}, "run_times": ["structure search with the learned potential PET-MAD and D3 (201 atoms): 755 s on 16 vCPUs (AMD EPYC).", "r²SCAN+rVV10 potentials and edges of a bulk crystal in our DFT code, 2 runs (6 to 12 atoms): 4 to 5 s each on 16 vCPUs (AMD EPYC).", "HSE06 band edges of a bulk crystal in our DFT code, 2 runs (6 to 12 atoms): 7 to 9 s each on 16 vCPUs (AMD EPYC).", "r²SCAN+rVV10 relaxation of a slab in our DFT code, 3 runs (96 to 201 atoms): 67 to 698 s each on 16 vCPUs (Intel Xeon).", "r²SCAN+rVV10 single point of a slab in our DFT code (201 atoms): 316 s on 60 vCPUs (Intel Xeon).", "r²SCAN+rVV10 single point of a slab in our DFT code, 2 runs (96 to 105 atoms): 126 to 290 s each on 16 vCPUs (AMD EPYC, Intel Xeon)."]}